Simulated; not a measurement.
{"reaction": "NbF3I2 + HI → NbF2I3 + HF", "what": "Protolysis in the gas: the I of HI takes the place of F on Nb, and that leaves with its H.", "about": "One reaction of two uncharged molecules in the gas. The first is a precursor for atomic layer or chemical vapour deposition, a fragment of one or the product of its earlier exchanges, and the other a co-reactant, etchant, by-product or radical that it may meet. Such reactions run where doses overlap, and are only analogues of those on a surface. The reaction was listed by rule, so the same pair may react faster in another way, and its molecules may never have been made. Each is taken as a monomer, though some, such as BH3 and many of Al's, dimerise. Formulas show which atoms are joined, and no multiple bonds.", "method": {"program": "PySCF 2.15.1, in Gaussian basis sets with density fitting. Elements beyond Kr have scalar-relativistic core potentials, and lighter ones no relativity.", "search": "The learned potential OrbMol-v2 searched each molecule's shapes, conformers and spins. It sought the path from random guesses with the bonds half made, and by drawing the free molecules together, and followed each saddle down on both sides. Isomers of one complex are taken to interconvert freely.", "structures": "The lowest few forms of each molecule and the lowest path's saddles were relaxed in ωB97X-D3(BJ), in def2-TZVP with def2-SVP on C and H. So were that path's intermediates, and the reactants' complex and the deepest one where the potential binds them by over 34 kJ/mol, in one whole spin. That functional also gave the harmonic vibrations (by finite differences), the dipoles, the Mayer bond orders and the Hirshfeld charges, whose free atoms are spherical, spin-restricted Hartree–Fock ones.", "energies": "Single points on those structures in def2-TZVPD, with no counterpoise correction. ωB97M-V is the main method, and each molecule has the spin that is lowest in it. Open shells are unrestricted, and so is a singlet saddle, pair's complex or molecule with a partly filled d shell, where ωB97X-D3(BJ) finds that lower. Those states were tested for stability only in that functional, from which the others start. The d⁰ molecules of Cr, Ru and Os were tested too, unless a doubt says otherwise, but are taken as open shells only where all four functionals prefer that by 8 kJ/mol or more, since exact exchange favours it. Other singlet molecules are restricted and untested. r²SCAN has no exact exchange, and usually puts barriers too low. Spin–orbit coupling is left out, but for the levels of free O, OH and halogen atoms, which are from separate first-order PBE0 runs in our DFT code.", "CCSD(T)": "On restricted Hartree–Fock orbitals with a frozen core, in def2-TZVPP, plus MP2's change on going to def2-QZVPP. It isn't extrapolated to a complete basis. Transition metals' outer s and p shells, and the d shells of Ga to Br and In to I, are correlated in these valence bases with no counterpoise correction, which overbinds their saddles and complexes (by up to 26 kJ/mol, or 39%, in a few tests in MP2).", "thermal_terms": "Ideal gases at 1 bar, of rigid rotors with unscaled harmonic vibrations, each in one conformer. The entropy of modes under about 100 cm⁻¹ is damped by Grimme's formula. All the methods share these terms.", "rates": "Transition-state theory from the free reactants over each saddle, with Eckart's tunnelling. That is in series with their meeting, as hard spheres 5 Å across, and with the products' parting, by detailed balance with such a meeting (or for a single product, with its falling apart at kT/h). They're forward rates, in the limit of high pressure, with any complex in a steady state. An error of 10 kJ/mol changes one eightfold at 300 °C. The shared entropies' error can be tenfold too, and isn't in the spread."}, "known_errors": ["Against measurements on small molecules, ωB97M-V missed three of our five marks. Its reaction enthalpies are off by 7 kJ/mol on average (8%) in 27 cases with no transition metal, which passed, and by 20 (24%) in 14 with one, which missed. Its 16 rates of abstraction are off threefold on average, which passed. Its 12 other rates are off twentyfold, and their changes between like cases by 106%, which missed. The worst are its only two of transition metals: Ti(NMe2)4 with NH3 is ten million times too slow, for no known reason, and Fe(CO)4 with H2, which changes spin, 20,000 times too fast. Its 20 activation energies are off by 7 kJ/mol (42%), which missed. In that order CCSD(T), which lacks that Ti case, is off by 6%, 16%, elevenfold, eightfold and 21%. Four more cases have no calculated rate. Nearly all the rates are of silanes and germanes, and none is of Mo, W, Ru, Rh or Ir, nor of an exchange between centres, a silylation, an addition to an oxo or a transfer of O.", "In 47 random cases with a rate, most of them small, a separate search from other random starts gave one over ten times higher in 1 (2%), by 300,000 times, and over ten times lower in 2.", "DFT refines only the potential's lowest saddle for a stage, unless that fails. "], "molecules": {"NbF3I2": {"spin": "singlet", "reacting_bonds": ["Nb–F 1.87 Å, order 0.97"], "charges_e": ["Nb +0.82"], "dipole_D": 1.31, "symmetry_number": 2}, "HI": {"spin": "singlet", "reacting_bonds": ["H–I 1.61 Å, order 0.99"], "dipole_D": 0.51, "symmetry_number": 1}, "NbF2I3": {"spin": "singlet", "reacting_bonds": ["Nb–I 2.60 Å, order 1.20"], "charges_e": ["Nb +0.66"], "dipole_D": 0.0, "symmetry_number": 6}, "HF": {"spin": "singlet", "reacting_bonds": ["H–F 0.93 Å, order 0.97"], "dipole_D": 1.9, "symmetry_number": 1}}, "reaction_enthalpy_at_298_K_kJ_mol": {"ωB97M-V": 36.6, "PW6B95-D3(BJ)": 20.4, "PBE0-D3(BJ)": 19.7, "r²SCAN-D4": 33.8, "CCSD(T)": 16.0, "range": "20.6 kJ/mol, 81% of their mean size", "signs": "agree"}, "of_which_zero_point_kJ_mol": 5.9, "reaction_entropy_at_298_K_J_mol_K": -15.2, "ωB97M-V_reaction_free_energy_at_1_bar_kJ_mol": {"100 °C": 42.5, "200 °C": 44.2, "300 °C": 45.9, "400 °C": 47.7}, "paths": [{"whole_spin": "singlet", "tries": 192, "path": "The lowest found. A lower one may exist.", "stages": [{"saddle_between": "the reactants' complex and the products' complex, by descents in DFT", "imaginary_mode_cm-1": "839i", "enthalpy_over_the_free_reactants_at_298_K_kJ_mol": {"ωB97M-V": 43.0, "PW6B95-D3(BJ)": 32.3, "PBE0-D3(BJ)": 27.3, "r²SCAN-D4": 26.2, "CCSD(T)": 29.7, "range": "16.8 kJ/mol, 53% of their mean size", "signs": "agree"}, "of_which_zero_point_kJ_mol": -0.5, "entropy_at_298_K_J_mol_K": -154.6, "parting": ["Nb–F 2.06 Å, order 0.54", "H–I 1.79 Å, order 0.62"], "forming": ["Nb–I 2.96 Å, order 0.60", "H–F 1.28 Å, order 0.29"], "charge_on_the_first_reactants_atoms_e": -0.05, "structure_Å": "Nb 0.00 0.00 0.00; F -0.81 1.02 1.32; F 0.21 -1.36 1.53; F 0.58 -1.42 -1.04; I 2.30 1.17 0.14; I -1.18 1.23 -1.96; I -2.43 -1.67 0.31; H -0.97 -1.83 1.32"}]}], "rates": {"°C": [100, 200, 300, 400], "log10_rate_constant_cm3_per_molecule_and_s": {"ωB97M-V": [-20.4, -19.0, -18.1, -17.4], "PW6B95-D3(BJ)": [-18.8, -17.8, -17.1, -16.6], "PBE0-D3(BJ)": [-18.2, -17.3, -16.7, -16.2], "r²SCAN-D4": [-18.2, -17.3, -16.6, -16.2], "CCSD(T)": [-18.5, -17.5, -16.9, -16.4], "range": [2.2, 1.7, 1.5, 1.2]}, "ωB97M-V_log10_chance_per_collision": [-10.7, -9.4, -8.5, -7.9], "ωB97M-V_limited_at_300_°C_by": "a saddle", "ωB97M-V_tunnelling_factor_at_the_highest_saddle": [1.6, 1.3, 1.2, 1.2]}, "run_times": ["search over shapes, conformers and spins, with the learned potential OrbMol-v2, 4 runs (2 to 6 atoms): 7 to 21 s each on 4 vCPUs (AMD EPYC, Intel Xeon).", "ωB97X-D3(BJ) relaxations and vibrations, and single points in four functionals, in PySCF, 2 runs (6 atoms): 853 to 1,389 s each on 8 vCPUs (AMD EPYC).", "ωB97X-D3(BJ) relaxations and vibrations, and single points in four functionals, in PySCF, 2 runs (2 atoms): 10 to 11 s each on 4 vCPUs (AMD EPYC).", "search for a reaction's path, with the learned potential OrbMol-v2, 2 runs (8 atoms): 163 to 290 s each on 16 vCPUs (AMD EPYC).", "ωB97X-D3(BJ) saddle search and vibrations, and single points in four functionals, in PySCF (8 atoms): 1,893 s on 8 vCPUs (AMD EPYC).", "CCSD(T) in a triple-zeta basis, and MP2 in that and a quadruple-zeta one, in PySCF (8 atoms): 3,058 s on 32 vCPUs (Intel Xeon).", "CCSD(T) in a triple-zeta basis, and MP2 in that and a quadruple-zeta one, in PySCF, 2 runs (6 atoms): 1,150 to 2,062 s each on 16 vCPUs (AMD EPYC).", "CCSD(T) in a triple-zeta basis, and MP2 in that and a quadruple-zeta one, in PySCF, 2 runs (2 atoms): 4 to 5 s each on 4 vCPUs (AMD EPYC)."]}